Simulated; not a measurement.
{"series": "Adsorption of SiH2I2 on H-ended Si", "what_changes": "the face", "about": "These values are gathered from the members' own records, and the series may have further members that aren't given here. A pair of members is compared in the methods that have both. The methods disagree on it if two put it in opposite orders, each by more than any stated margin, and it's otherwise too close to tell if one is within that margin. Signs are counted likewise. A percentage is null where the mean size is within the margin. Agreement between methods doesn't show that they're right.", "quantities": [{"quantity": "adsorption energy, in eV", "methods_and_checks": ["Plane-wave PAW DFT, with one adsorbate in a periodic slab's cell. A learned potential proposed the poses, r²SCAN+rVV10 relaxed the best, and the other functionals took its lowest structure, which they relaxed again on metals and left as it was elsewhere, so another form may be lower in them. Each value is for the lowest structure found in which the adsorbate stays whole, counted from the clean slab and the free adsorbate, and is negative for binding. A member that reacted in every start, or in effect in its lowest structure, is missing. Reactions weren't searched for and no barrier was calculated, so a member with no remark on a lower product may be only metastable too. Members can also differ in their cell, as each one's coverage shows, and unlike surfaces in their slab's thickness and in how fully they're ended."], "members": [{"member": "Si(100)-(2×1), with one H on each dimer atom", "note": "0.8 per nm²; no bond to the surface; its class is unchecked against measurements", "r²SCAN+rVV10": -0.37, "rev-vdW-DF2": -0.38, "RPBE-D3": -0.38, "HSE06-D3": -0.62, "ωB97M-V": -0.5}, {"member": "Si(110), with one H on each top Si atom", "note": "0.8 per nm²; no bond to the surface; its class is unchecked against measurements", "r²SCAN+rVV10": -0.36, "rev-vdW-DF2": -0.37, "RPBE-D3": -0.38, "HSE06-D3": -0.55, "ωB97M-V": -0.47}, {"member": "Si(111), with one H on each top Si atom", "note": "0.9 per nm²; no bond to the surface; its class is unchecked against measurements", "r²SCAN+rVV10": -0.3, "rev-vdW-DF2": -0.33, "RPBE-D3": -0.35, "HSE06-D3": -0.54, "ωB97M-V": -0.41}], "agreement": {"margin": 0.05, "all methods": {"on_each_member's_sign": {"agree": 3, "disagree": 0}, "on_each_pair's_order": {"agree": 0, "disagree": 0, "too_close_to_tell": 3}}, "rev-vdW-DF2 against r²SCAN+rVV10": {"on_each_member's_sign": {"agree": 3, "disagree": 0}, "on_each_pair's_order": {"agree": 0, "disagree": 0, "too_close_to_tell": 3}, "mean_difference": -0.0167, "mean_absolute_difference_as_percent_of_the_mean_size": 4.9, "mean_absolute_difference_in_changes_between_members_as_percent_of_their_mean_size": null}, "RPBE-D3 against r²SCAN+rVV10": {"on_each_member's_sign": {"agree": 3, "disagree": 0}, "on_each_pair's_order": {"agree": 0, "disagree": 0, "too_close_to_tell": 3}, "mean_difference": -0.0267, "mean_absolute_difference_as_percent_of_the_mean_size": 7.8, "mean_absolute_difference_in_changes_between_members_as_percent_of_their_mean_size": null}, "HSE06-D3 against r²SCAN+rVV10": {"on_each_member's_sign": {"agree": 3, "disagree": 0}, "on_each_pair's_order": {"agree": 1, "disagree": 0, "too_close_to_tell": 2}, "mean_difference": -0.227, "mean_absolute_difference_as_percent_of_the_mean_size": 66.0, "mean_absolute_difference_in_changes_between_members_as_percent_of_their_mean_size": null}, "ωB97M-V against r²SCAN+rVV10": {"on_each_member's_sign": {"agree": 3, "disagree": 0}, "on_each_pair's_order": {"agree": 2, "disagree": 0, "too_close_to_tell": 1}, "mean_difference": -0.117, "mean_absolute_difference_as_percent_of_the_mean_size": 34.0, "mean_absolute_difference_in_changes_between_members_as_percent_of_their_mean_size": null}}}]}